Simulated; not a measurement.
{"property": "local vibrational modes of a defect", "host": "monoclinic ZrO₂", "formula": "ZrO2", "defect": "Ge on a site of Zr paired with Si on a site of Zr", "symbol": "Ge_Zr–Si_Zr", "charge": "-2", "space_group_of_the_host": "P2_1/c", "series": ["Local modes of Si on a site of Zr paired with another defect, in monoclinic ZrO₂", "Local modes of Ge_Zr–Si_Zr in monoclinic ZrO₂, by charge", "Local modes of Ge_Zr–Si_Zr(-2) across hosts"], "method": "Every value is calculated by DFT, and not measured, in the plane-wave PAW program VASP 6.6.1, and is in the meta-GGA r²SCAN unless it's under another method's name. The cell has 72 sites, on the lattice of r²SCAN in our DFT code, with one mean-value k-point, a cutoff of 500 eV and the PAW files Ge_d, O_GW_new, Si and Zr_sv_GW. Its charge has a uniform background, and its forces no correction for that. Each run began with a rough one in PBEsol, from neutral atoms, whose mismatch in charge can set off a BRMIX warning there. The form and spin that it starts from were the lowest at this charge in HSE06, in a search of many sites, shapes and spins in our DFT code, on an earlier build, in which this charge is stable for some Fermi levels. That leaves out states whose carrier spreads into the host's bands. Such a search misses a lower form in about 4% of cases. r²SCAN relaxed that start, and moved the light atom (Si#1) by ±0.02 Å along three axes. The other force constants began as the perfect supercell's in r²SCAN, with guessed springs for new bonds. Those that a local mode needs were then calculated, by further moves along it, until at least 95% of it lay along calculated moves. That analysis is by our own code. To compare methods, the screened hybrid HSE06 and the GGAs PBEsol and RPBE were each set to relax the defect in that cell, and to move it there along the highest of those modes, up to three (only the highest of a degenerate set), allowing for a small change in their shape. All keep that one lattice. Each method's own would change its values. There is no dispersion term, spin–orbit coupling, temperature or zero-point expansion of the lattice.", "lab_check": "For modes of heavier atoms, r²SCAN passed a check against 45 measured lines in semiconductors, with none in an oxide. It found no mode for one. Its harmonic values of the rest were 2.0% off on average and 9% at worst, and its changes between defects in one host were 8% off, with the right sign in 269 of the 270 that were over 3%. HSE06 was about 2% off, and PBEsol and RPBE 3 to 4% too low. Over both H and heavier atoms, 45 isotope shifts were 4.6% off. Most of the measured lines were read in abstracts, reviews and tables, and no mode in a gap of the host's bands was among them.", "known_error": "In 95 defects in oxides, nitrides and other crystals with wide gaps, a cell of about twice this size changed local modes by 0.5% on average and 2.6% at most, but for one that relaxed otherwise. A 2×2×2 k-mesh changed those of about 120 defects by 0.2% on average and 3% at most. Harder PAW files at 950 eV changed 115 defects' modes by 0.5% on average and 7% at most. Moving every atom changed three defects' by at most 0.2%. A mode near a band's edge can count as local in one cell and not in another, and one can be missed if it's weakly localised, above all in a gap, or if it lies mostly on a displaced neighbour. Under 1,000 cm⁻¹ HSE06's values, which come from its forces, are now and then rough. ", "definitions": "A local mode here lies outside the perfect crystal's phonon bands (over 1% above their top, or in a gap and 2.5% clear of them), and has at least 30% of its kinetic energy on the light atoms and their neighbours. The defect's other atoms may have modes of their own, which are given apart, and only where they were calculated and lie over 2% above the bands. The point group is that of the atoms within about 3 Å of the defect, to 0.05 Å. Modes that it makes degenerate are given as one, at their mean, since the cell's shape and its k-points can split them, and can lower the point group too. Wavenumbers are harmonic unless they're called anharmonic, and are for each element's commonest isotope. Whether a mode shows in infrared absorption or Raman scattering isn't calculated. A light atom's force constants and own wavenumbers are with every other atom held, along its three principal axes, and aren't lines of a spectrum. Its quartiles are those of the wavenumbers among which its kinetic energy along that axis is shared once all atoms move. Inside the host's bands these are rough, since they rest mostly on the perfect crystal's force constants, and are no sharp lines. A small v is a vacancy.", "notes": ["In the search r²SCAN preferred a somewhat different structure, so in r²SCAN this one may be metastable."], "structure_in_r²SCAN": {"shape": "One Si lies 0.80 Å from a 7-fold site of Zr, with 4 O at 1.63 to 1.68 Å. One Ge lies 0.45 Å from a 7-fold site of Zr, with 3 O at 1.88 to 2.19 Å. Those two atoms are 3.74 Å apart.", "point_group": "C1", "atoms_Å": {"Si#1": "0.000 0.000 0.000", "O#2": "0.874 1.372 -0.060", "O#3": "0.641 -1.024 -1.101", "O#4": "0.558 -0.463 1.484", "O#5": "-1.594 -0.419 0.310", "Ge#6": "2.039 2.995 -0.945"}, "largest_force_left_eV/Å": 0.008}, "electrons_in_r²SCAN": {"net_spin_μB": 0, "least_gap_within_one_spin_at_the_k_point_eV": 2.83, "energies_of_other_net_spins_above_it_unrelaxed_eV": {"2 μB": 3.09}}, "top_of_the_host's_phonon_bands_in_r²SCAN": "806 cm⁻¹, from the force constants of a perfect cell of 144 sites. Those lack the long-range field of the longest longitudinal optical waves, which may lie higher, or in a gap. Without that field a gap among the optical bands can also close, and a mode in it then isn't listed.", "local_modes": [{"r²SCAN_wavenumber_cm⁻¹": 921, "degeneracy": 1, "lies": "14% above the host's phonon bands", "shares_of_its_kinetic_energy": {"Si#1": 0.39, "O#3": 0.26, "O#2": 0.21, "O#4": 0.07}, "moves_for_a_longest_of_1": {"Si#1": "0.28 0.72 0.53", "O#2": "-0.41 -0.79 0.11", "O#3": "0.35 -0.63 -0.70", "O#4": "-0.12 0.21 -0.48", "O#5": "-0.21 -0.09 -0.01"}, "changes_of_bonds_with_those_moves": {"Si#1–O#2": -1.63, "Si#1–O#3": 1.7, "Si#1–O#4": -0.9, "Si#1–O#5": 0.57}, "isotopes_in_r²SCAN": [{"change": "³⁰Si in place of ²⁸Si at Si#1", "wavenumber_cm⁻¹": 909, "shift_cm⁻¹": -11.8}], "by_method_cm⁻¹": {"r²SCAN": 921, "HSE06": 937, "PBEsol": 894, "RPBE": 895}, "methods'_range_as_%_of_their_mean": 4.7}, {"r²SCAN_wavenumber_cm⁻¹": 906, "degeneracy": 1, "lies": "12% above the host's phonon bands", "shares_of_its_kinetic_energy": {"Si#1": 0.32, "O#3": 0.32, "O#2": 0.26, "O#5": 0.04}, "moves_for_a_longest_of_1": {"Si#1": "-0.60 -0.20 0.42", "O#2": "0.42 0.79 -0.09", "O#3": "0.37 -0.62 -0.69", "O#4": "-0.03 -0.03 0.04", "O#5": "0.35 0.09 -0.04"}, "changes_of_bonds_with_those_moves": {"Si#1–O#2": 1.4, "Si#1–O#3": 1.39, "Si#1–O#4": -0.19, "Si#1–O#5": -1.06}, "isotopes_in_r²SCAN": [{"change": "³⁰Si in place of ²⁸Si at Si#1", "wavenumber_cm⁻¹": 897, "shift_cm⁻¹": -9.3}], "by_method_cm⁻¹": {"r²SCAN": 906, "HSE06": 921, "PBEsol": 877, "RPBE": 876}, "methods'_range_as_%_of_their_mean": 5.0}, {"r²SCAN_wavenumber_cm⁻¹": 866, "degeneracy": 1, "lies": "7% above the host's phonon bands", "motion": "It mainly stretches O#4–Si#1.", "shares_of_its_kinetic_energy": {"O#4": 0.59, "Si#1": 0.21, "O#3": 0.09, "O#5": 0.06}, "moves_for_a_longest_of_1": {"Si#1": "-0.03 0.31 -0.32", "O#3": "0.15 -0.26 -0.26", "O#4": "0.27 -0.37 0.89", "O#5": "-0.30 -0.10 0.03"}, "changes_of_bonds_with_those_moves": {"Si#1–O#2": -0.25, "Si#1–O#3": 0.39, "Si#1–O#4": 1.38, "Si#1–O#5": 0.42}, "isotopes_in_r²SCAN": [{"change": "³⁰Si in place of ²⁸Si at Si#1", "wavenumber_cm⁻¹": 860, "shift_cm⁻¹": -6.4}, {"change": "¹⁸O in place of ¹⁶O at O#4", "wavenumber_cm⁻¹": 836, "shift_cm⁻¹": -29.8}], "by_method_cm⁻¹": {"r²SCAN": 866, "HSE06": 880, "PBEsol": 834, "RPBE": 832}, "methods'_range_as_%_of_their_mean": 5.6}], "light_atoms_in_r²SCAN": [{"atom": "Si#1", "neighbours_Å": {"O#2": 1.628, "O#3": 1.635, "O#4": 1.652, "O#5": 1.677}, "principal_axes": [{"axis": "0.68 0.73 0.06", "force_constant_eV/Å²": 48.2, "own_wavenumber_cm⁻¹": 684, "quartiles_cm⁻¹": [370, 640, 920]}, {"axis": "-0.32 0.21 0.92", "force_constant_eV/Å²": 41.6, "own_wavenumber_cm⁻¹": 636, "quartiles_cm⁻¹": [340, 540, 910]}, {"axis": "-0.67 0.64 -0.38", "force_constant_eV/Å²": 30.4, "own_wavenumber_cm⁻¹": 544, "quartiles_cm⁻¹": [220, 400, 770]}]}], "bonds_by_method_Å": {"mean from Si#1 to O#2, O#3, O#4 and O#5": {"r²SCAN": 1.648, "HSE06": 1.643, "PBEsol": 1.661, "RPBE": 1.664}}, "host_crystal": {"primitive_cell_Å": ["5.1534 0.0000 -0.0098", "0.0000 5.2249 0.0000", "-0.8617 0.0000 5.2606"], "supercell_matrices": {"72 sites": [[-1, 1, 1], [-1, -1, 1], [1, 0, 2]]}}, "run_times": ["r²SCAN relaxation, force constants and local modes, in VASP, in the small cell (72 atoms): 2,362 s on 16 vCPUs (AMD EPYC).", "HSE06 relaxation and displacements, in VASP, in the small cell (72 atoms): 3,620 s on 32 vCPUs (Intel Xeon).", "PBEsol relaxation and displacements, in VASP, in the small cell (72 atoms): 615 s on 16 vCPUs (AMD EPYC).", "RPBE relaxation and displacements, in VASP, in the small cell (72 atoms): 622 s on 16 vCPUs (Intel Xeon).", "r²SCAN single point at another spin, in VASP, in the small cell (72 atoms): 251 s on 16 vCPUs (Intel Xeon)."]}